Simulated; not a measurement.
{"material": "Fm-3m NaCl(110) on P6₃/mmc MoTe₂(0001)", "family": "junctions of semiconductors and insulators", "design": {"substrate": "MoTe2", "film": "NaCl", "fit": 1}, "method": "One abrupt interface between two stoichiometric slabs in vacuum, at 0 K, with the film strained to the substrate. Indices are on the axes of each space group's standard setting. Each crystal was relaxed beforehand in r²SCAN+rVV10 in VASP. The learned potential PET-MAD ranked its faces and endings, and with D3 chose the arrangement, and but for magnetic metals and some other magnets set the film's thinning and inner displacements and each slab's far face, which DFT holds as they are. r²SCAN+rVV10 in our DFT code (PAW, 480 eV, dipole correction) relaxed up to 6 Å on each side of the interface, and the same atoms of each slab alone, for up to three pairs of endings. The values are those of the pair with the highest work of separation less the cost of its two cuts, which is the potential's less what the bare slabs gain in DFT. Band edges are those of the unstrained bulk crystals in HSE06, plus any spin–orbit shift from r²SCAN in VASP, lined up by the atoms' potentials in each slab's middle, and followed to the interface along any field there.", "check_against_measurements": {"summary": "The valence offsets were compared with published measurements on 103 pairs, whatever face was measured, and the conduction offsets on 40, many of them derived from measured gaps. They were 0.91 and 0.93 eV off (root mean square). Half of the valence offsets were within 0.38 eV, but 19 missed by over 1 eV, and the worst by 3.9 eV. Sorted afterwards, those with a face that is said to be made neutral by a partly filled plane, or with a warning of a field, did no better than predicting no change, and those with a gap of over 6 eV were about 1.2 eV off. The work and the dipole are unchecked. About a fifth of the library was added after this comparison: most of its magnets, ordered alloys and semimetals, every crystal of over 24 atoms, and those with Pr, Nd or a noble gas.", "properties": {"valence offset": {"bar": "missed, with a mean error in a change of 0.92 eV, against a bar of 0.35 and 1.76 for predicting no change", "least_change_taken_as_resolved": "0.95 eV"}, "conduction offset": {"bar": "missed, with a mean error in a change of 0.70 eV, against a bar of 0.35 and 1.42 for predicting no change", "least_change_taken_as_resolved": "0.95 eV"}}}, "known_limit": "Our DFT code often warns that a k-mesh, which is shifted off Γ, lacks the crystal's symmetry. For 107 bulk crystals with that warning, the HSE06 gaps were within 0.1 eV of VASP's. Its effect on the slabs is untested.", "warnings": ["Nothing tests how far the two crystals would react in time, or whether this interface could be grown. Other faces, endings or oxygen contents can give very different values."], "substrate": {"formula": "MoTe2", "space_group": "P6_3/mmc", "lattice_lengths_A": [3.546, 3.546, 14.239], "face": "(0001)", "cells_in_the_ending": 1, "outer_planes_before_relaxing": "Te, Mo at 1.8 Å", "on_the_relaxed_bare_face": "each element's outermost atom lies at a depth of 0.0 Å for Te and 1.8 Å for Mo", "hse06_gap_eV": 1.21, "r2scan_rvv10_gap_without_spin_orbit_coupling_eV": 0.9, "spin_orbit_coupling_included": true, "bare_ionisation_energy_eV": 5.14, "bare_electron_affinity_eV": 3.93}, "film": {"formula": "NaCl", "space_group": "Fm-3m", "lattice_lengths_A": [5.551, 5.551, 5.551], "face": "(110)", "cells_in_the_ending": 1, "outer_planes_before_relaxing": "NaCl, NaCl at 2.0 Å", "on_the_relaxed_bare_face": "each element's outermost atom lies at a depth of 0.0 Å for Cl and 0.2 Å for Na", "note": "The lattice lengths are the unstrained crystal's, and the bare levels the strained film's.", "hse06_gap_eV": 6.69, "r2scan_rvv10_gap_without_spin_orbit_coupling_eV": 6.02, "spin_orbit_coupling_included": false, "bare_ionisation_energy_eV": 7.67, "bare_electron_affinity_eV": 0.98}, "fit": "5 cells of NaCl(110) on 10 of MoTe₂(0001), with [1-1-1] along [5-4-10], in 108.9 Å² and 220 atoms; the film is strained by +4.7% and −4.6% in the plane and +0.5% along its normal", "values": {"valence_offset_eV": -2.33, "conduction_offset_eV": 3.14, "work_of_separation_J_per_m2": 0.24, "shortest_distance_across_A": 3.39, "interface_dipole_eV": 0.2, "alignment": "straddling (type I), with the lower conduction edge in MoTe₂ and the higher valence edge in MoTe₂"}, "standard_errors": {}, "definitions": {"valence_offset_eV": "The film's valence edge less the substrate's.", "conduction_offset_eV": "The film's conduction edge less the substrate's.", "work_of_separation_J_per_m2": "The energy to part the interface into two relaxed slabs, with the film still strained.", "shortest_distance_across_A": "The shortest distance between an atom of the substrate and one of the film.", "interface_dipole_eV": "How far joining raises the film's levels against the substrate's, from where a common vacuum level puts them."}, "search": ["the learned potential PET-MAD, with D3's dispersion, relaxed 32 placings, and has a work of separation of 0.31 J/m² for this one", "MoTe₂ ends, before relaxing and in one cell of its face, in Te, Mo at 1.8 Å", "NaCl ends, before relaxing and in one cell of its face, in NaCl, NaCl at 2.0 Å"], "other_endings": [], "bonding": "shortest distance across 3.39 Å (Na–Te, the film's atom first); contacts within 1.17 times their covalent radii and 0.7 Å of both atoms' shortest: Na–Te 1.8 per nm² at 3.39–3.52 Å", "structure": {"cell_A": [[-1.773, 9.212, 0.0], [-10.637, -6.142, 0.0], [0.0, 0.0, 60.48]], "symbols": "Te Mo Te Te Mo Te Te Mo Te Te Mo Te Te Mo Te Te Mo Te Te Mo Te Te Mo Te Te Mo Te Te Mo Te Te Mo Te Te Mo Te Te Mo Te Te Mo Te Te Mo Te Te Mo Te Te Mo Te Te Mo Te Te Mo Te Te Mo Te Te Mo Te Te Mo Te Te Mo Te Te Mo Te Te Mo Te Te Mo Te Te Mo Te Te Mo Te Te Mo Te Te Mo Te Te Mo Te Te Mo Te Te Mo Te Te Mo Te Te Mo Te Te Mo Te Te Mo Te Te Mo Te Te Mo Te Te Mo Te Na Cl Na Cl Na Cl Na Cl Na Cl Na Cl Na Cl Na Cl Na Cl Na Cl Na Cl Na Cl Na Cl Na Cl Na Cl Na Cl Na Cl Na Cl Na Cl Na Cl Na Cl Na Cl Na Cl Na Cl Na Cl Na Cl Na Cl Na Cl Na Cl Na Cl Na Cl Na Cl Na Cl Na Cl Na Cl Na Cl Na Cl Na Cl Na Cl Na Cl Na Cl Na Cl Na Cl Na Cl Na Cl Na Cl Na Cl Na Cl Na Cl Na Cl", "substrate_atoms": 120, "positions_from_the_learned_potential_A": [[-7.1, -2.05, 7.27], [-8.87, -1.02, 9.06], [-7.1, -2.05, 10.85], [-8.86, -1.02, 14.33], [-7.09, -2.05, 16.12], [-8.86, -1.02, 17.92], [-7.09, -2.05, 21.45], [-8.86, -1.02, 23.24], [-7.09, -2.05, 25.04], [-8.86, -1.03, 28.51], [-7.08, -2.05, 30.3], [-8.85, -1.04, 32.1], [-8.87, 1.02, 7.27], [-10.64, 2.05, 9.06], [-8.87, 1.02, 10.85], [-10.64, 2.05, 14.33], [-8.86, 1.02, 16.12], [-10.64, 2.05, 17.92], [-8.86, 1.02, 21.45], [-10.64, 2.05, 23.24], [-8.86, 1.02, 25.04], [-10.63, 2.03, 28.52], [-8.86, 1.02, 30.31], [-10.62, 2.03, 32.11], [-3.55, -2.05, 7.27], [-5.33, -1.02, 9.06], [-3.55, -2.05, 10.85], [-5.32, -1.02, 14.33], [-3.55, -2.05, 16.12], [-5.32, -1.02, 17.92], [-3.55, -2.05, 21.45], [-5.32, -1.02, 23.24], [-3.55, -2.05, 25.04], [-5.3, -1.03, 28.52], [-5.31, 7.16, 30.33], [-5.33, -1.02, 32.09], [-5.32, 1.02, 7.27], [-7.1, 2.05, 9.06], [-5.32, 1.02, 10.85], [-7.09, 2.05, 14.33], [-5.32, 1.02, 16.12], [-7.09, 2.05, 17.92], [-5.32, 1.02, 21.45], [-7.09, 2.05, 23.24], [-5.32, 1.02, 25.04], [-7.08, 2.04, 28.52], [-5.31, 1.02, 30.31], [-7.09, 2.06, 32.08], [-7.1, 4.09, 7.27], [-7.1, -4.09, 9.06], [-7.1, 4.09, 10.85], [-8.86, 5.12, 14.33], [-7.09, 4.09, 16.12], [-8.86, 5.12, 17.92], [-7.09, 4.09, 21.45], [-8.86, 5.12, 23.24], [-7.09, 4.09, 25.04], [-8.86, 5.11, 28.51], [-7.08, 4.1, 30.3], [-8.85, 5.12, 32.09], [-1.78, 1.02, 7.27], [-3.55, 2.05, 9.06], [-1.78, 1.02, 10.85], [-3.55, 2.05, 14.33], [-1.77, 1.02, 16.12], [-3.55, 2.05, 17.92], [-1.77, 1.02, 21.45], [-3.55, 2.05, 23.24], [-1.77, 1.02, 25.04], [-3.53, 2.05, 28.54], [-1.76, 1.01, 30.33], [-3.54, 2.03, 32.13], [-3.55, 4.09, 7.27], [-5.33, 5.12, 9.06], [-3.55, 4.09, 10.85], [-5.32, 5.12, 14.33], [-3.55, 4.09, 16.12], [-5.32, 5.12, 17.92], [-3.55, 4.09, 21.45], [-5.32, 5.12, 23.24], [-3.55, 4.09, 25.04], [-5.29, 5.12, 28.53], [-3.53, 4.09, 30.34], [-5.32, 5.11, 32.12], [-8.87, -5.12, 7.27], [-10.64, -4.09, 9.06], [-8.87, -5.12, 10.85], [-10.64, -4.09, 14.33], [-8.86, -5.12, 16.12], [-10.64, -4.09, 17.92], [-8.86, -5.12, 21.45], [-10.64, -4.09, 23.24], [-8.86, -5.12, 25.04], [-10.63, -4.12, 28.53], [-10.62, 4.08, 30.31], [-10.61, -4.11, 32.1], [-10.64, -2.05, 7.27], [-1.78, 5.12, 9.06], [-10.64, -2.05, 10.85], [-1.77, 5.12, 14.33], [-10.64, -2.05, 16.12], [-1.77, 5.12, 17.92], [-10.64, -2.05, 21.45], [-1.77, 5.12, 23.24], [-10.64, -2.05, 25.04], [-1.77, 5.1, 28.53], [-10.62, -2.07, 30.31], [-1.74, 5.1, 32.11], [-1.78, 7.17, 7.27], [-1.78, -1.02, 9.06], [-1.78, 7.16, 10.85], [-3.55, 8.19, 14.33], [-1.77, 7.17, 16.12], [-3.55, 8.19, 17.92], [-1.77, 7.17, 21.45], [-3.55, 8.19, 23.24], [-1.77, 7.17, 25.04], [-3.54, 8.18, 28.54], [-1.76, 7.15, 30.32], [-3.53, 8.17, 32.13], [-9.62, -4.34, 53.03], [-7.67, -2.2, 53.21], [-9.08, -0.97, 51.26], [-9.98, 3.64, 51.18], [-9.62, -4.35, 49.18], [-7.67, -2.2, 49.22], [-6.25, -3.43, 47.21], [-11.04, -3.12, 47.21], [-9.62, -4.35, 45.24], [-7.67, -2.2, 45.24], [-9.09, -0.97, 43.27], [-9.97, 3.63, 43.27], [-9.62, -4.35, 41.29], [-7.67, -2.2, 41.29], [-9.09, -0.97, 39.32], [-11.04, -3.12, 39.29], [-9.62, -4.34, 37.28], [-7.66, -2.21, 37.32], [-9.11, -1.0, 35.47], [-11.06, -3.05, 35.36], [-4.65, 6.71, 53.03], [-0.93, -0.36, 53.21], [-2.35, 0.88, 51.26], [-3.24, 5.48, 51.18], [-4.66, 6.7, 49.18], [-0.93, -0.36, 49.22], [-11.92, 1.48, 47.21], [-4.3, -1.28, 47.21], [-4.66, 6.7, 45.24], [-0.93, -0.36, 45.24], [-2.35, 0.87, 43.27], [-3.24, 5.48, 43.27], [-4.66, 6.7, 41.29], [-0.93, -0.36, 41.29], [-2.35, 0.87, 39.32], [-4.3, -1.29, 39.3], [-4.64, 6.71, 37.28], [-0.92, -0.34, 37.29], [-2.32, 0.93, 35.43], [-4.22, -1.24, 35.36], [-8.56, 2.41, 53.03], [-6.6, 4.56, 53.21], [-6.25, -3.42, 51.26], [-7.14, 1.18, 51.18], [-8.56, 2.4, 49.18], [-6.6, 4.56, 49.22], [-5.19, 3.33, 47.21], [-9.97, 3.63, 47.21], [-8.56, 2.41, 45.24], [-6.61, 4.55, 45.24], [-6.25, -3.43, 43.27], [-7.14, 1.18, 43.27], [-8.56, 2.41, 41.29], [-6.61, 4.55, 41.29], [-6.26, -3.43, 39.33], [-9.98, 3.63, 39.29], [-8.56, 2.41, 37.27], [-6.61, 4.55, 37.28], [-6.21, -3.37, 35.43], [-9.97, 3.66, 35.32], [-1.82, 4.25, 53.03], [-10.5, 0.26, 53.21], [-11.92, 1.49, 51.26], [-11.04, -3.12, 51.18], [-1.82, 4.25, 49.18], [-10.5, 0.26, 49.22], [-9.09, -0.97, 47.21], [-3.24, 5.48, 47.21], [-1.82, 4.25, 45.24], [-10.51, 0.26, 45.24], [-11.92, 1.48, 43.27], [-11.04, -3.12, 43.27], [-1.82, 4.25, 41.29], [-10.51, 0.26, 41.29], [-11.91, 1.5, 39.33], [-3.24, 5.48, 39.3], [-1.85, 4.27, 37.28], [-10.53, 0.27, 37.31], [-11.91, 1.5, 35.41], [-3.28, 5.47, 35.31], [-5.72, -0.04, 53.03], [-3.77, 2.1, 53.21], [-5.18, 3.33, 51.26], [-4.3, -1.28, 51.18], [-5.72, -0.05, 49.18], [-3.77, 2.1, 49.22], [-2.35, 0.87, 47.21], [-7.14, 1.18, 47.21], [-5.72, -0.05, 45.24], [-3.77, 2.1, 45.24], [-5.19, 3.33, 43.27], [-4.3, -1.28, 43.27], [-5.72, -0.05, 41.29], [-3.77, 2.1, 41.29], [-5.19, 3.33, 39.32], [-7.14, 1.18, 39.29], [-5.7, -0.07, 37.3], [-3.77, 2.1, 37.31], [-5.24, 3.25, 35.42], [-7.17, 1.06, 35.38]], "relaxed_positions_A": [[-7.1, -2.05, 7.27], [-8.87, -1.02, 9.06], [-7.1, -2.05, 10.85], [-8.86, -1.02, 14.33], [-7.09, -2.05, 16.12], [-8.86, -1.02, 17.92], [-7.09, -2.05, 21.45], [-8.86, -1.02, 23.24], [-7.09, -2.05, 25.04], [-8.86, -1.03, 28.51], [-7.08, -2.05, 30.29], [-8.85, -1.04, 32.09], [-8.87, 1.02, 7.27], [-10.64, 2.05, 9.06], [-8.87, 1.02, 10.85], [-10.64, 2.05, 14.33], [-8.86, 1.02, 16.12], [-10.64, 2.05, 17.92], [-8.86, 1.02, 21.45], [-10.64, 2.05, 23.24], [-8.86, 1.02, 25.04], [-10.63, 2.03, 28.52], [-8.85, 1.02, 30.31], [-10.63, 2.02, 32.1], [-3.55, -2.05, 7.27], [-5.33, -1.02, 9.06], [-3.55, -2.05, 10.85], [-5.32, -1.02, 14.33], [-3.55, -2.05, 16.12], [-5.32, -1.02, 17.92], [-3.55, -2.05, 21.45], [-5.32, -1.02, 23.24], [-3.55, -2.05, 25.04], [-5.3, -1.03, 28.51], [-5.32, 7.16, 30.33], [-5.34, -1.02, 32.09], [-5.32, 1.02, 7.27], [-7.1, 2.05, 9.06], [-5.32, 1.02, 10.85], [-7.09, 2.05, 14.33], [-5.32, 1.02, 16.12], [-7.09, 2.05, 17.92], [-5.32, 1.02, 21.45], [-7.09, 2.05, 23.24], [-5.32, 1.02, 25.04], [-7.08, 2.04, 28.51], [-5.31, 1.02, 30.31], [-7.08, 2.07, 32.08], [-7.1, 4.09, 7.27], [-7.1, -4.09, 9.06], [-7.1, 4.09, 10.85], [-8.86, 5.12, 14.33], [-7.09, 4.09, 16.12], [-8.86, 5.12, 17.92], [-7.09, 4.09, 21.45], [-8.86, 5.12, 23.24], [-7.09, 4.09, 25.04], [-8.86, 5.11, 28.5], [-7.08, 4.1, 30.28], [-8.84, 5.12, 32.08], [-1.78, 1.02, 7.27], [-3.55, 2.05, 9.06], [-1.78, 1.02, 10.85], [-3.55, 2.05, 14.33], [-1.77, 1.02, 16.12], [-3.55, 2.05, 17.92], [-1.77, 1.02, 21.45], [-3.55, 2.05, 23.24], [-1.77, 1.02, 25.04], [-3.53, 2.05, 28.54], [-1.76, 1.01, 30.32], [-3.54, 2.03, 32.12], [-3.55, 4.09, 7.27], [-5.33, 5.12, 9.06], [-3.55, 4.09, 10.85], [-5.32, 5.12, 14.33], [-3.55, 4.09, 16.12], [-5.32, 5.12, 17.92], [-3.55, 4.09, 21.45], [-5.32, 5.12, 23.24], [-3.55, 4.09, 25.04], [-5.29, 5.12, 28.52], [-3.53, 4.09, 30.34], [-5.33, 5.11, 32.12], [-8.87, -5.12, 7.27], [-10.64, -4.09, 9.06], [-8.87, -5.12, 10.85], [-10.64, -4.09, 14.33], [-8.86, -5.12, 16.12], [-10.64, -4.09, 17.92], [-8.86, -5.12, 21.45], [-10.64, -4.09, 23.24], [-8.86, -5.12, 25.04], [-10.63, -4.12, 28.52], [-10.62, 4.07, 30.31], [-10.61, -4.12, 32.1], [-10.64, -2.05, 7.27], [-1.78, 5.12, 9.06], [-10.64, -2.05, 10.85], [-1.77, 5.12, 14.33], [-10.64, -2.05, 16.12], [-1.77, 5.12, 17.92], [-10.64, -2.05, 21.45], [-1.77, 5.12, 23.24], [-10.64, -2.05, 25.04], [-1.77, 5.1, 28.52], [-10.63, -2.07, 30.31], [-1.74, 5.1, 32.11], [-1.78, 7.17, 7.27], [-1.78, -1.02, 9.06], [-1.78, 7.16, 10.85], [-3.55, 8.19, 14.33], [-1.77, 7.17, 16.12], [-3.55, 8.19, 17.92], [-1.77, 7.17, 21.45], [-3.55, 8.19, 23.24], [-1.77, 7.17, 25.04], [-3.54, 8.18, 28.53], [-1.76, 7.14, 30.31], [-3.53, 8.17, 32.12], [-9.62, -4.34, 53.06], [-7.67, -2.2, 53.24], [-9.08, -0.96, 51.29], [-9.98, 3.64, 51.21], [-9.63, -4.35, 49.2], [-7.67, -2.2, 49.25], [-6.25, -3.43, 47.24], [-11.04, -3.12, 47.24], [-9.62, -4.35, 45.27], [-7.67, -2.2, 45.27], [-9.09, -0.97, 43.3], [-9.98, 3.64, 43.3], [-9.62, -4.35, 41.32], [-7.67, -2.2, 41.32], [-9.09, -0.97, 39.33], [-11.04, -3.12, 39.32], [-9.62, -4.34, 37.28], [-7.66, -2.21, 37.34], [-9.11, -0.99, 35.47], [-11.06, -3.05, 35.39], [-4.66, 6.71, 53.06], [-0.93, -0.35, 53.24], [-2.35, 0.88, 51.29], [-3.24, 5.48, 51.21], [-4.66, 6.71, 49.2], [-0.93, -0.35, 49.25], [-11.93, 1.49, 47.24], [-4.3, -1.28, 47.24], [-4.66, 6.71, 45.27], [-0.93, -0.36, 45.27], [-2.35, 0.87, 43.3], [-3.24, 5.48, 43.3], [-4.66, 6.71, 41.32], [-0.93, -0.36, 41.32], [-2.35, 0.87, 39.33], [-4.3, -1.29, 39.33], [-4.64, 6.7, 37.3], [-0.92, -0.34, 37.31], [-2.34, 0.91, 35.42], [-4.23, -1.25, 35.39], [-8.56, 2.41, 53.06], [-6.6, 4.56, 53.24], [-6.25, -3.42, 51.29], [-7.14, 1.18, 51.21], [-8.56, 2.41, 49.2], [-6.6, 4.56, 49.25], [-5.19, 3.33, 47.24], [-9.98, 3.64, 47.24], [-8.56, 2.41, 45.27], [-6.61, 4.56, 45.27], [-6.25, -3.43, 43.3], [-7.14, 1.18, 43.3], [-8.56, 2.41, 41.32], [-6.61, 4.56, 41.32], [-6.25, -3.44, 39.33], [-9.98, 3.64, 39.32], [-8.57, 2.41, 37.27], [-6.61, 4.54, 37.3], [-6.22, -3.38, 35.43], [-9.97, 3.67, 35.34], [-1.82, 4.26, 53.06], [-10.51, 0.26, 53.24], [-11.92, 1.49, 51.29], [-11.04, -3.12, 51.21], [-1.82, 4.25, 49.2], [-10.51, 0.26, 49.25], [-9.09, -0.97, 47.24], [-3.24, 5.48, 47.24], [-1.82, 4.25, 45.27], [-10.51, 0.26, 45.27], [-11.93, 1.49, 43.3], [-11.04, -3.12, 43.3], [-1.82, 4.25, 41.32], [-10.51, 0.26, 41.32], [-11.92, 1.5, 39.34], [-3.24, 5.48, 39.33], [-1.85, 4.28, 37.3], [-10.53, 0.27, 37.33], [-11.93, 1.49, 35.41], [-3.27, 5.47, 35.34], [-5.72, -0.04, 53.06], [-3.77, 2.1, 53.24], [-5.18, 3.34, 51.29], [-4.3, -1.27, 51.21], [-5.72, -0.05, 49.2], [-3.77, 2.1, 49.25], [-2.35, 0.87, 47.24], [-7.14, 1.18, 47.24], [-5.72, -0.05, 45.27], [-3.77, 2.1, 45.27], [-5.19, 3.33, 43.3], [-4.3, -1.28, 43.3], [-5.72, -0.05, 41.32], [-3.77, 2.1, 41.32], [-5.19, 3.33, 39.33], [-7.14, 1.18, 39.33], [-5.7, -0.07, 37.31], [-3.77, 2.11, 37.33], [-5.21, 3.28, 35.41], [-7.17, 1.07, 35.4]], "largest_force_eV_per_A": 0.029}, "run_times": ["structure search with the learned potential PET-MAD and D3 (220 atoms): 158 s on 16 vCPUs (Intel Xeon).", "r²SCAN+rVV10 potentials and edges of a bulk crystal in our DFT code, 2 runs (2 to 6 atoms): 4 s each on 16 vCPUs (AMD EPYC).", "HSE06 band edges of a bulk crystal in our DFT code, 2 runs (2 to 6 atoms): 5 to 31 s each on 16 vCPUs (Intel Xeon).", "r²SCAN+rVV10 relaxation of a slab in our DFT code, 3 runs (100 to 220 atoms): 30 to 664 s each on 16 vCPUs (AMD EPYC, Intel Xeon).", "r²SCAN+rVV10 single point of a slab in our DFT code (220 atoms): 368 s on 60 vCPUs (Intel Xeon).", "r²SCAN+rVV10 single point of a slab in our DFT code, 2 runs (100 to 120 atoms): 53 to 165 s each on 16 vCPUs (AMD EPYC, Intel Xeon)."]}